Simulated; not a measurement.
{"series": "Adsorption of the carboxylic acids, RCOOH, on hydroxylated α-Al₂O₃(0001), with 15.3 bridging OH per nm²", "what_changes": "the group R", "about": "These values are gathered from the members' own records, and the series may have further members that aren't given here. A pair of members is compared in the methods that have both. The methods disagree on it if two put it in opposite orders, each by more than any stated margin, and it's otherwise too close to tell if one is within that margin. Signs are counted likewise. A percentage is null where the mean size is within the margin. Agreement between methods doesn't show that they're right.", "quantities": [{"quantity": "adsorption energy, in eV", "methods_and_checks": ["Plane-wave PAW DFT, with one adsorbate in a periodic slab's cell. A learned potential proposed the poses, r²SCAN+rVV10 relaxed the best, and the other functionals took its lowest structure, which they relaxed again on metals and left as it was elsewhere, so another form may be lower in them. Each value is for the lowest structure found in which the adsorbate stays whole, counted from the clean slab and the free adsorbate, and is negative for binding. A member that reacted in every start, or in effect in its lowest structure, is missing. Reactions weren't searched for and no barrier was calculated, so a member with no remark on a lower product may be only metastable too. Members can also differ in their cell, as each one's coverage shows, and unlike surfaces in their slab's thickness and in how fully they're ended."], "members": [{"member": "HCOOH", "note": "0.7 per nm²; hydrogen-bonded; its class is unchecked against measurements", "r²SCAN+rVV10": -1.03, "rev-vdW-DF2": -0.97, "RPBE-D3": -0.94, "HSE06-D3": -1.01, "ωB97M-V": -0.94}, {"member": "AcOH", "note": "0.7 per nm²; hydrogen-bonded; its class is unchecked against measurements", "r²SCAN+rVV10": -1.03, "rev-vdW-DF2": -0.97, "RPBE-D3": -0.93, "HSE06-D3": -1.02, "ωB97M-V": -0.95}, {"member": "EtCOOH", "note": "0.7 per nm²; hydrogen-bonded; its class is unchecked against measurements", "r²SCAN+rVV10": -1.04, "rev-vdW-DF2": -0.97, "RPBE-D3": -0.94, "HSE06-D3": -1.03, "ωB97M-V": -0.96}, {"member": "tBuCOOH", "note": "0.7 per nm²; hydrogen-bonded; its class is unchecked against measurements", "r²SCAN+rVV10": -1.11, "rev-vdW-DF2": -1.03, "RPBE-D3": -1.02, "HSE06-D3": -1.11, "ωB97M-V": -1.05}, {"member": "CF3COOH", "note": "0.7 per nm²; H bonded to the surface's O at 1.22 Å, hydrogen-bonded, with 1 O–H bond much stretched; its class is unchecked against measurements; its own record has a doubt", "r²SCAN+rVV10": -1.18, "rev-vdW-DF2": -1.11, "RPBE-D3": -1.07, "HSE06-D3": -1.16, "ωB97M-V": -1.06}], "agreement": {"margin": 0.05, "all methods": {"on_each_member's_sign": {"agree": 5, "disagree": 0}, "on_each_pair's_order": {"agree": 6, "disagree": 0, "too_close_to_tell": 4}}, "rev-vdW-DF2 against r²SCAN+rVV10": {"on_each_member's_sign": {"agree": 5, "disagree": 0}, "on_each_pair's_order": {"agree": 7, "disagree": 0, "too_close_to_tell": 3}, "mean_difference": 0.068, "mean_absolute_difference_as_percent_of_the_mean_size": 6.3, "mean_absolute_difference_in_changes_between_members_as_percent_of_their_mean_size": 13.2}, "RPBE-D3 against r²SCAN+rVV10": {"on_each_member's_sign": {"agree": 5, "disagree": 0}, "on_each_pair's_order": {"agree": 6, "disagree": 0, "too_close_to_tell": 4}, "mean_difference": 0.098, "mean_absolute_difference_as_percent_of_the_mean_size": 9.1, "mean_absolute_difference_in_changes_between_members_as_percent_of_their_mean_size": 13.2}, "HSE06-D3 against r²SCAN+rVV10": {"on_each_member's_sign": {"agree": 5, "disagree": 0}, "on_each_pair's_order": {"agree": 6, "disagree": 0, "too_close_to_tell": 4}, "mean_difference": 0.012, "mean_absolute_difference_as_percent_of_the_mean_size": 1.1, "mean_absolute_difference_in_changes_between_members_as_percent_of_their_mean_size": 13.2}, "ωB97M-V against r²SCAN+rVV10": {"on_each_member's_sign": {"agree": 5, "disagree": 0}, "on_each_pair's_order": {"agree": 6, "disagree": 0, "too_close_to_tell": 4}, "mean_difference": 0.086, "mean_absolute_difference_as_percent_of_the_mean_size": 8.0, "mean_absolute_difference_in_changes_between_members_as_percent_of_their_mean_size": 34.2}}}]}